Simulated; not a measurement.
{"material": "amorphous Si₈₁La₁₉ oxide", "family": "silicate, aluminate and oxynitride glasses", "design": {"Al": 0, "Mg": 0, "Sr": 0, "La": 19, "Y": 0, "Sc": 0, "Ta": 0, "Ti": 0, "nitrogen": 0}, "nominal_atomic_percent": {"Si": 27.88, "La": 6.54, "O": 65.58}, "method": "One small cell of this glass, which a learned potential quenched from the melt. r²SCAN in the DFT code relaxed the atoms without spin, in a cell whose volume the potential had set, and HSE06 was run on the result. A gap lies between a cell's highest filled and lowest empty levels at Γ, so tail and defect states count. The formation energy is from the elements' crystals and O₂ and N₂ molecules, with no correction. The quench is many orders of magnitude faster than any real melt's, and the glass has no hydrogen or pores, so a deposited film may be denser or lighter. This composition may crystallise or unmix when it is really melted.", "check_against_measurements": "None of these values has been checked against measurements.", "atoms_in_the_cell": {"La": 6, "O": 53, "Si": 22}, "shows_crystalline_order": false, "formation_energy_ev_per_atom": -3.09, "r2scan_gap_ev": 4.006, "hse06_gap_ev": 5.637, "relaxation": {"converged": true, "steps": 8, "energy_change_ev": -0.156, "largest_force_left_ev_per_angstrom": 0.026}, "structure_from_the_learned_potential": {"cubic_cell_side_angstrom": 10.74, "positions_angstrom": {"La": [[5.6, 4.927, 2.308], [7.805, 1.202, 0.98], [0.875, 0.17, 5.29], [1.895, 7.68, 7.096], [10.066, 3.123, 9.219], [6.188, 8.024, 0.61]], "O": [[7.236, 10.587, 6.745], [4.972, 5.144, 7.308], [2.854, 0.101, 4.226], [8.248, 9.6, 1.295], [7.374, 8.664, 4.918], [2.331, 7.818, 10.514], [3.789, 1.173, 0.84], [10.024, 2.198, 0.832], [10.614, 4.428, 2.287], [7.352, 1.947, 5.077], [1.207, 10.118, 9.846], [10.186, 6.327, 5.045], [0.993, 2.203, 3.032], [3.761, 2.544, 3.143], [6.192, 2.14, 7.427], [7.745, 2.545, 9.592], [10.717, 8.658, 0.725], [9.471, 10.301, 5.417], [4.108, 7.706, 7.285], [3.328, 5.573, 9.376], [5.627, 6.673, 5.29], [5.954, 2.478, 1.688], [9.118, 3.88, 5.423], [9.031, 2.456, 3.163], [6.598, 7.109, 7.698], [4.769, 9.592, 10.642], [0.367, 7.769, 8.856], [0.992, 6.758, 2.944], [5.187, 0.302, 2.927], [6.939, 5.575, 0.463], [8.907, 5.786, 7.311], [5.801, 1.035, 9.879], [9.508, 4.937, 10.359], [2.347, 4.545, 3.117], [2.327, 5.669, 5.966], [8.749, 8.452, 7.185], [1.827, 10.142, 7.26], [4.294, 6.478, 0.924], [5.054, 3.491, 9.318], [2.823, 3.669, 7.705], [6.17, 7.374, 2.848], [1.806, 5.442, 0.751], [9.806, 8.412, 3.209], [2.033, 3.024, 5.27], [8.258, 7.157, 9.549], [0.817, 1.57, 8.383], [8.796, 7.01, 1.287], [3.322, 0.644, 9.065], [5.066, 0.704, 5.528], [7.136, 4.263, 3.725], [4.79, 9.0, 4.444], [0.983, 8.466, 5.026], [0.326, 4.399, 6.907]], "Si": [[6.226, 2.375, 9.02], [6.467, 1.155, 6.182], [2.965, 6.352, 0.03], [4.653, 1.616, 2.131], [10.378, 2.822, 2.276], [4.062, 4.452, 8.444], [8.18, 7.139, 7.919], [2.294, 3.019, 3.655], [0.902, 8.551, 10.14], [6.028, 7.953, 4.35], [4.341, 0.342, 10.267], [1.776, 0.296, 8.629], [9.808, 5.163, 6.106], [0.11, 7.515, 4.081], [9.404, 8.476, 1.631], [1.223, 5.345, 2.249], [4.416, 10.557, 4.322], [8.438, 6.023, 0.024], [8.235, 9.506, 6.027], [1.938, 4.214, 6.444], [8.101, 3.181, 4.36], [5.263, 6.694, 6.884]]}}, "structure_relaxed_by_dft": {"cubic_cell_side_angstrom": 10.74, "positions_angstrom": {"La": [[5.622, 4.957, 2.353], [7.805, 1.228, 0.993], [0.848, 0.154, 5.234], [1.963, 7.724, 7.066], [10.057, 3.213, 9.205], [6.099, 8.032, 0.614]], "O": [[7.22, 10.552, 6.737], [4.967, 5.128, 7.31], [2.874, 0.111, 4.215], [8.253, 9.641, 1.29], [7.371, 8.602, 4.942], [2.344, 7.8, 10.517], [3.772, 1.229, 0.847], [10.001, 2.209, 0.844], [10.61, 4.43, 2.289], [7.392, 1.945, 5.111], [1.198, 10.066, 9.842], [10.212, 6.328, 5.037], [1.015, 2.219, 3.005], [3.775, 2.565, 3.153], [6.224, 2.128, 7.442], [7.727, 2.564, 9.611], [10.679, 8.565, 0.689], [9.43, 10.302, 5.393], [4.175, 7.707, 7.337], [3.311, 5.551, 9.372], [5.56, 6.644, 5.252], [5.955, 2.496, 1.711], [9.164, 3.873, 5.445], [9.078, 2.429, 3.204], [6.662, 7.032, 7.589], [4.72, 9.633, 10.705], [0.421, 7.708, 8.823], [0.983, 6.765, 2.918], [5.194, 0.32, 2.918], [6.903, 5.537, 0.454], [8.985, 5.766, 7.335], [5.78, 1.035, 9.888], [9.511, 4.975, 10.422], [2.34, 4.557, 3.102], [2.418, 5.675, 5.937], [8.777, 8.448, 7.186], [1.745, 10.231, 7.246], [4.28, 6.437, 0.922], [5.043, 3.48, 9.311], [2.831, 3.656, 7.686], [6.149, 7.381, 2.851], [1.78, 5.432, 0.733], [9.784, 8.401, 3.19], [2.039, 3.038, 5.252], [8.233, 7.133, 9.535], [0.759, 1.594, 8.547], [8.67, 7.047, 1.292], [3.279, 0.646, 9.078], [5.084, 0.735, 5.51], [7.205, 4.253, 3.727], [4.812, 9.02, 4.479], [0.977, 8.488, 4.986], [0.386, 4.418, 6.896]], "Si": [[6.214, 2.368, 9.033], [6.482, 1.14, 6.191], [2.957, 6.334, 0.024], [4.653, 1.634, 2.135], [10.385, 2.828, 2.28], [4.054, 4.443, 8.439], [8.221, 7.114, 7.904], [2.306, 3.036, 3.645], [0.902, 8.495, 10.121], [6.011, 7.934, 4.36], [4.302, 0.369, 10.287], [1.723, 0.302, 8.657], [9.864, 5.169, 6.106], [0.108, 7.521, 4.061], [9.366, 8.479, 1.612], [1.213, 5.349, 2.236], [4.429, 10.575, 4.319], [8.392, 6.029, 0.039], [8.232, 9.477, 6.024], [1.992, 4.244, 6.413], [8.141, 3.174, 4.386], [5.266, 6.664, 6.865]]}}, "run_times": ["a learned potential's quench at 7 K/ps in LAMMPS, 4 melts to a run, 4 runs (398 to 401 atoms): 3,164 to 3,946 s each on 4 vCPUs (AMD EPYC, Intel Xeon).", "a learned potential's quench of 6 small cells in LAMMPS (81 atoms): 206 s on 4 vCPUs (AMD EPYC).", "r²SCAN relaxation, 6 runs (79 to 81 atoms): 27 to 114 s each on 16 vCPUs (AMD EPYC, Intel Xeon).", "r²SCAN single point, 6 runs (79 to 81 atoms): 8 to 16 s each on 16 vCPUs (AMD EPYC, Intel Xeon).", "HSE06 single point, 6 runs (79 to 81 atoms): 15 to 41 s each on 16 vCPUs (AMD EPYC, Intel Xeon)."]}